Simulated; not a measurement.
{"material": "Pmmn Ag₃Sn(100) on Fm-3m Mg₂Sn(110)", "family": "metals on semiconductors and insulators", "design": {"substrate": "Mg2Sn", "film": "Ag3Sn", "fit": 1}, "method": "One abrupt interface between two stoichiometric slabs in vacuum, at 0 K, with the film strained to the substrate. Indices are on the axes of each space group's standard setting. Each crystal was relaxed beforehand in r²SCAN+rVV10 in VASP. The learned potential PET-MAD ranked its faces and endings, and with D3 chose the arrangement, and but for magnetic metals and some other magnets set the film's thinning and inner displacements and each slab's far face, which DFT holds as they are. r²SCAN+rVV10 in our DFT code (PAW, 480 eV, dipole correction) relaxed up to 6 Å on each side of the interface, and the same atoms of each slab alone, for up to three pairs of endings. The values are those of the pair with the highest work of separation less the cost of its two cuts, which is the potential's less what the bare slabs gain in DFT. Band edges are those of the unstrained bulk crystals in HSE06, plus any spin–orbit shift from r²SCAN in VASP, lined up by the atoms' potentials in each slab's middle, and followed to the interface along any field there.", "check_against_measurements": {"summary": "The barriers were compared with published measurements on 249 pairs, whatever face was measured and with a pair's two barriers related by its measured gap, and were 0.45 eV off for electrons and 0.53 for holes (root mean square), with the largest misses on wide gaps. Their differences between two substrates under one metal beat predicting none, though for electrons only narrowly without the gaps of over 5 eV, but those between two metals on one substrate didn't: they were 0.44 eV off against 0.38, though 70% of those measured at 0.2 eV or more had the right sign. The works were compared with those of 62 pairs, mostly from liquid drops on ceramics or glass and then raised by 28% (the median by which the solid metals' calculated surface energies exceed their liquids' measured surface tensions), and were 0.76 J/m² too high on average, most of all on nitrides, SiC and diamond, and their differences were worse than predicting none (1.04 against 0.54 J/m²). The dipole is unchecked. Where two metals' barriers were calculated to differ by 0.65 eV or more, the measured difference was typically a third of that, so a ranking of metals is the calculation's, and may not hold in real contacts. The 25 electron barriers that were calculated at 0.6 eV or less, with 1.5 eV or more for holes, were 0.5 eV too low on average. About a fifth of the library was added after this comparison: most of its magnets, ordered alloys and semimetals, every crystal of over 24 atoms, and those with Pr, Nd or a noble gas. Eleven electron barriers with those metals, seven of them Cr's, were then 0.77 eV off, or 0.43 without Cr on BN, which was 2.2 eV too low. Three more were stopped unfinished.", "properties": {"electron barrier": {"bar": "missed, with an error in a change of substrate of 0.63 eV, against a bar of 0.40 and 1.31 for predicting no change", "least_change_taken_as_resolved": "0.65 eV"}, "hole barrier": {"bar": "missed, with an error in a change of substrate of 0.80 eV, against a bar of 0.40 and 1.71 for predicting no change", "least_change_taken_as_resolved": "0.8 eV"}}, "failed": {"a barrier's change between two metals on one substrate": "an error of 0.44 eV, against a bar of 0.40 and 0.38 for predicting no change", "work of separation": "an error in a change of 1.04 J/m², against a bar of 0.45 and 0.54 for predicting no change"}}, "warnings": ["Nothing tests how far the two crystals would react in time, or whether this interface could be grown. Other faces, endings or oxygen contents can give very different values."], "caution": "Some of these results are doubtful; see the notes after them.", "substrate": {"formula": "Mg2Sn", "space_group": "Fm-3m", "lattice_lengths_A": [6.737, 6.737, 6.737], "face": "(110)", "cells_in_the_ending": 1, "outer_planes_before_relaxing": "Mg₂Sn, Mg₂Sn at 2.4 Å", "on_the_relaxed_bare_face": "each element's outermost atom lies at a depth of 0.0 Å for Sn and 0.3 Å for Mg", "hse06_gap_eV": 0.04, "r2scan_rvv10_gap_without_spin_orbit_coupling_eV": 0.2, "spin_orbit_coupling_included": true, "bare_ionisation_energy_eV": 3.89, "bare_electron_affinity_eV": 3.85}, "film": {"formula": "Ag3Sn", "space_group": "Pmmn", "lattice_lengths_A": [4.764, 6.022, 5.165], "face": "(100)", "cells_in_the_ending": 1, "outer_planes_before_relaxing": "Ag₃Sn, Ag₃Sn at 2.4 Å", "on_the_relaxed_bare_face": "each element's outermost atom lies at a depth of 0.0 Å for Sn and 0.2 Å for Ag", "note": "The lattice lengths are the unstrained crystal's, and the bare levels the strained film's.", "bare_work_function_eV": 4.49}, "fit": "4 cells of Ag₃Sn(100) on 4 of Mg₂Sn(110), with [01-1] along [1-1-2], in 128.4 Å² and 200 atoms; the film is strained by +4.1% and −0.9% in the plane and −1.4% along its normal", "values": {"electron_barrier_eV": -0.04, "hole_barrier_eV": 0.08, "work_of_separation_J_per_m2": 1.32, "shortest_distance_across_A": 2.74, "interface_dipole_eV": 0.67}, "standard_errors": {"electron_barrier_eV": 0.2, "hole_barrier_eV": 0.2, "interface_dipole_eV": 0.2}, "definitions": {"electron_barrier_eV": "The substrate's conduction edge less the Fermi level.", "hole_barrier_eV": "The Fermi level less the substrate's valence edge.", "work_of_separation_J_per_m2": "The energy to part the interface into two relaxed slabs, with the film still strained.", "shortest_distance_across_A": "The shortest distance between an atom of the substrate and one of the film.", "interface_dipole_eV": "How far joining raises the film's levels against the substrate's, from where a common vacuum level puts them.", "standard_errors": "Rough allowances for tied endings, a field in a slab, charge in r²SCAN's bands or a semimetal's gap on the k-mesh. They aren't statistical, and leave out the method's own error."}, "search": ["the learned potential PET-MAD, with D3's dispersion, relaxed 32 placings, and has a work of separation of 1.42 J/m² for this one", "Mg₂Sn ends, before relaxing and in one cell of its face, in Mg₂Sn, Mg₂Sn at 2.4 Å", "Ag₃Sn ends, before relaxing and in one cell of its face, in Ag₃Sn, Ag₃Sn at 2.4 Å"], "other_endings": [], "bonding": "shortest distance across 2.74 Å (Ag–Mg, the film's atom first); contacts within 1.17 times their covalent radii and 0.7 Å of both atoms' shortest: Ag–Mg 11.7 per nm² at 2.74–3.34 Å, Ag–Sn 6.2 per nm² at 2.78–3.12 Å, Sn–Mg 4.7 per nm² at 2.86–3.14 Å, Sn–Sn 1.6 per nm² at 2.96–2.97 Å", "structure": {"cell_A": [[4.764, 6.737, 0.0], [-14.292, 6.737, 0.0], [0.0, 0.0, 48.0]], "symbols": "Mg Mg Sn Mg Mg Sn Mg Mg Sn Mg Mg Sn Mg Mg Sn Mg Mg Sn Mg Mg Sn Mg Mg Sn Mg Mg Sn Mg Mg Sn Mg Mg Sn Mg Mg Sn Mg Mg Sn Mg Mg Sn Mg Mg Sn Mg Mg Sn Mg Mg Sn Mg Mg Sn Mg Mg Sn Mg Mg Sn Mg Mg Sn Mg Mg Sn Mg Mg Sn Mg Mg Sn Mg Mg Sn Mg Mg Sn Mg Mg Sn Mg Mg Sn Mg Mg Sn Mg Mg Sn Mg Mg Sn Mg Mg Sn Mg Mg Sn Mg Mg Sn Mg Mg Sn Mg Mg Sn Mg Mg Sn Mg Mg Sn Mg Mg Sn Mg Mg Sn Ag Ag Ag Sn Ag Ag Ag Sn Ag Ag Ag Sn Ag Ag Ag Sn Ag Ag Ag Sn Ag Ag Ag Sn Ag Ag Ag Sn Ag Ag Ag Sn Ag Ag Ag Sn Ag Ag Ag Sn Ag Ag Ag Sn Ag Ag Ag Sn Ag Ag Ag Sn Ag Ag Ag Sn Ag Ag Ag Sn Ag Ag Ag Sn Ag Ag Ag Sn Ag Ag Ag Sn Ag Ag Ag Sn Ag Ag Ag Sn", "substrate_atoms": 120, "positions_from_the_learned_potential_A": [[-9.53, 11.65, 7.5], [-9.53, 8.56, 7.5], [-7.14, 10.11, 7.22], [-7.15, 8.47, 9.68], [-7.14, 11.74, 9.68], [-9.53, 6.74, 9.71], [-9.53, 11.79, 12.11], [-9.53, 8.42, 12.11], [-7.15, 10.11, 12.11], [-7.15, 8.42, 14.49], [-7.15, 11.79, 14.49], [-9.53, 6.74, 14.49], [-9.53, 11.79, 16.87], [-9.53, 8.42, 16.87], [-7.15, 10.11, 16.87], [-7.15, 8.42, 19.25], [-7.15, 11.79, 19.25], [-9.53, 6.74, 19.25], [-9.53, 11.79, 21.63], [-9.53, 8.42, 21.63], [-7.15, 10.11, 21.63], [-7.15, 8.42, 24.02], [-7.15, 11.79, 24.02], [-9.53, 6.74, 24.02], [-9.48, 11.83, 26.42], [-9.53, 8.52, 26.31], [-7.13, 10.12, 26.38], [-7.09, 8.48, 28.76], [-7.01, 11.7, 28.82], [-9.48, 6.84, 28.64], [-9.53, 4.91, 7.5], [-4.76, 8.56, 7.5], [-7.14, 3.37, 7.22], [-2.38, 8.47, 9.68], [-7.14, 5.0, 9.68], [-4.77, 6.74, 9.71], [-9.53, 5.05, 12.11], [-4.76, 8.42, 12.11], [-7.15, 3.37, 12.11], [-2.38, 8.42, 14.49], [-7.15, 5.05, 14.49], [-4.76, 6.74, 14.49], [-9.53, 5.05, 16.87], [-4.76, 8.42, 16.87], [-2.38, 10.11, 16.87], [-2.38, 8.42, 19.25], [-7.15, 5.05, 19.25], [-4.76, 6.74, 19.25], [-9.53, 5.05, 21.63], [-4.76, 8.42, 21.63], [-2.38, 10.11, 21.63], [-2.38, 8.42, 24.02], [-7.15, 5.05, 24.02], [-4.76, 6.74, 24.02], [-9.52, 5.05, 26.36], [-4.78, 8.42, 26.35], [-2.41, 10.09, 26.38], [-2.52, 8.54, 28.83], [-7.2, 5.01, 28.73], [-4.81, 6.63, 28.61], [0.0, 4.91, 7.5], [0.0, 1.83, 7.5], [-11.91, 10.11, 7.22], [-11.91, 8.47, 9.68], [2.38, 5.0, 9.68], [4.76, 6.74, 9.71], [-0.0, 5.05, 12.11], [0.0, 1.68, 12.11], [2.38, 3.37, 12.11], [-11.91, 8.42, 14.49], [2.38, 5.05, 14.49], [-0.0, 0.0, 14.49], [0.0, 5.05, 16.87], [0.0, 1.68, 16.87], [2.38, 3.37, 16.87], [-11.91, 8.42, 19.25], [2.38, 5.05, 19.25], [-0.0, 0.0, 19.25], [-0.0, 5.05, 21.63], [0.0, 1.68, 21.63], [2.38, 3.37, 21.63], [-11.91, 8.42, 24.02], [2.38, 5.05, 24.02], [-0.0, 0.0, 24.02], [-0.07, 5.04, 26.41], [0.07, 1.7, 26.4], [2.39, 3.47, 26.38], [-11.77, 8.65, 28.76], [2.39, 5.21, 28.74], [-14.09, 6.78, 28.76], [-4.76, 4.91, 7.5], [0.0, 8.56, 7.5], [-2.38, 3.37, 7.22], [-2.38, 1.73, 9.68], [-2.38, 5.0, 9.68], [-0.0, 6.74, 9.71], [-4.76, 5.05, 12.11], [0.0, 8.42, 12.11], [-2.38, 3.37, 12.11], [-2.38, 1.68, 14.49], [-2.38, 5.05, 14.49], [0.0, 6.74, 14.49], [-4.76, 5.05, 16.87], [0.0, 8.42, 16.87], [-2.38, 3.37, 16.87], [-2.38, 1.68, 19.25], [-2.38, 5.05, 19.25], [0.0, 6.74, 19.25], [-4.76, 5.05, 21.63], [0.0, 8.42, 21.63], [-2.38, 3.37, 21.63], [-2.38, 1.68, 24.02], [-2.38, 5.05, 24.02], [0.0, 6.74, 24.02], [-4.76, 4.94, 26.3], [-0.05, 8.38, 26.42], [-2.39, 3.27, 26.38], [-2.4, 1.54, 28.73], [-2.55, 4.83, 28.73], [-0.22, 6.7, 28.79], [-8.35, 11.84, 40.51], [-12.2, 7.99, 40.51], [3.8, 7.14, 40.53], [2.97, 4.24, 40.78], [2.13, 7.55, 38.21], [-11.79, 6.28, 38.22], [-10.11, 12.15, 38.23], [0.34, 1.6, 38.22], [-8.35, 11.8, 35.86], [-12.24, 7.97, 35.86], [3.84, 7.11, 35.86], [2.97, 4.21, 35.86], [2.09, 7.61, 33.49], [-11.92, 6.18, 33.54], [-10.2, 12.2, 33.44], [0.29, 1.59, 33.57], [-8.68, 11.67, 31.06], [-12.5, 7.7, 31.23], [-1.09, 0.55, 31.17], [-11.43, 10.54, 31.17], [-1.2, 8.47, 40.51], [-5.05, 4.62, 40.51], [-3.35, 10.5, 40.53], [-4.18, 7.61, 40.78], [-5.02, 10.92, 38.21], [-4.64, 2.91, 38.22], [-2.97, 8.78, 38.23], [-6.81, 4.96, 38.22], [-1.2, 8.43, 35.86], [-5.1, 4.6, 35.86], [-3.3, 10.48, 35.86], [-4.18, 7.58, 35.86], [-4.97, 10.74, 33.55], [-4.63, 3.05, 33.47], [-2.76, 8.84, 33.53], [-6.78, 5.0, 33.48], [-0.89, 8.5, 31.11], [-5.16, 4.7, 30.86], [-3.12, 10.43, 31.1], [-4.26, 7.83, 31.24], [-0.01, 3.42, 40.51], [0.9, 6.31, 40.51], [-2.16, 5.45, 40.53], [-2.99, 2.56, 40.78], [-3.83, 5.87, 38.21], [1.31, 4.59, 38.22], [-1.78, 3.73, 38.23], [-0.85, 6.65, 38.22], [-0.01, 3.38, 35.86], [0.86, 6.28, 35.86], [-2.11, 5.42, 35.86], [-2.99, 2.53, 35.86], [-3.82, 5.89, 33.41], [1.29, 4.54, 33.53], [-1.67, 3.86, 33.54], [-0.73, 6.74, 33.58], [-0.02, 3.37, 31.13], [1.05, 6.16, 31.21], [-1.86, 5.72, 31.23], [-2.91, 2.95, 31.16], [-7.16, 6.78, 40.51], [-6.25, 9.67, 40.51], [-9.31, 8.82, 40.53], [-10.14, 5.93, 40.78], [-10.98, 9.24, 38.21], [-5.83, 7.96, 38.22], [-8.92, 7.1, 38.23], [-8.0, 10.02, 38.22], [-7.15, 6.74, 35.86], [-6.29, 9.65, 35.86], [-9.26, 8.79, 35.86], [-10.13, 5.9, 35.86], [-11.0, 9.05, 33.51], [-5.98, 7.97, 33.52], [-8.87, 7.13, 33.49], [-8.1, 10.04, 33.5], [-7.18, 6.74, 31.1], [-6.45, 9.78, 31.12], [-9.22, 8.72, 30.94], [-10.16, 5.72, 31.29]], "relaxed_positions_A": [[-9.53, 11.65, 7.5], [-9.53, 8.56, 7.5], [-7.14, 10.11, 7.22], [-7.15, 8.47, 9.68], [-7.14, 11.74, 9.68], [-9.53, 6.74, 9.71], [-9.53, 11.79, 12.11], [-9.53, 8.42, 12.11], [-7.15, 10.11, 12.11], [-7.15, 8.42, 14.49], [-7.15, 11.79, 14.49], [-9.53, 6.74, 14.49], [-9.53, 11.79, 16.87], [-9.53, 8.42, 16.87], [-7.15, 10.11, 16.87], [-7.15, 8.42, 19.25], [-7.15, 11.79, 19.25], [-9.53, 6.74, 19.25], [-9.53, 11.79, 21.63], [-9.53, 8.42, 21.63], [-7.15, 10.11, 21.63], [-7.15, 8.42, 24.02], [-7.15, 11.79, 24.02], [-9.53, 6.74, 24.02], [-9.48, 11.83, 26.43], [-9.55, 8.53, 26.32], [-7.13, 10.12, 26.38], [-7.07, 8.43, 28.75], [-7.03, 11.67, 28.82], [-9.5, 6.85, 28.66], [-9.53, 4.91, 7.5], [-4.76, 8.56, 7.5], [-7.14, 3.37, 7.22], [-2.38, 8.47, 9.68], [-7.14, 5.0, 9.68], [-4.77, 6.74, 9.71], [-9.53, 5.05, 12.11], [-4.76, 8.42, 12.11], [-7.15, 3.37, 12.11], [-2.38, 8.42, 14.49], [-7.15, 5.05, 14.49], [-4.76, 6.74, 14.49], [-9.53, 5.05, 16.87], [-4.76, 8.42, 16.87], [-2.38, 10.11, 16.87], [-2.38, 8.42, 19.25], [-7.15, 5.05, 19.25], [-4.76, 6.74, 19.25], [-9.53, 5.05, 21.63], [-4.76, 8.42, 21.63], [-2.38, 10.11, 21.63], [-2.38, 8.42, 24.02], [-7.15, 5.05, 24.02], [-4.76, 6.74, 24.02], [-9.52, 5.06, 26.36], [-4.78, 8.42, 26.35], [-2.41, 10.1, 26.37], [-2.53, 8.54, 28.83], [-7.21, 5.03, 28.75], [-4.79, 6.62, 28.61], [0.0, 4.91, 7.5], [0.0, 1.83, 7.5], [-11.91, 10.11, 7.22], [-11.91, 8.47, 9.68], [2.38, 5.0, 9.68], [4.76, 6.74, 9.71], [0.0, 5.05, 12.11], [0.0, 1.68, 12.11], [2.38, 3.37, 12.11], [-11.91, 8.42, 14.49], [2.38, 5.05, 14.49], [0.0, 0.0, 14.49], [0.0, 5.05, 16.87], [0.0, 1.68, 16.87], [2.38, 3.37, 16.87], [-11.91, 8.42, 19.25], [2.38, 5.05, 19.25], [0.0, 0.0, 19.25], [0.0, 5.05, 21.63], [0.0, 1.68, 21.63], [2.38, 3.37, 21.63], [-11.91, 8.42, 24.02], [2.38, 5.05, 24.02], [0.0, 0.0, 24.02], [-0.08, 5.04, 26.42], [0.06, 1.7, 26.41], [2.38, 3.48, 26.38], [-11.78, 8.66, 28.77], [2.37, 5.21, 28.75], [-14.07, 6.78, 28.78], [-4.76, 4.91, 7.5], [0.0, 8.56, 7.5], [-2.38, 3.37, 7.22], [-2.38, 1.73, 9.68], [-2.38, 5.0, 9.68], [-0.0, 6.74, 9.71], [-4.76, 5.05, 12.11], [0.0, 8.42, 12.11], [-2.38, 3.37, 12.11], [-2.38, 1.68, 14.49], [-2.38, 5.05, 14.49], [0.0, 6.74, 14.49], [-4.76, 5.05, 16.87], [0.0, 8.42, 16.87], [-2.38, 3.37, 16.87], [-2.38, 1.68, 19.25], [-2.38, 5.05, 19.25], [0.0, 6.74, 19.25], [-4.76, 5.05, 21.63], [0.0, 8.42, 21.63], [-2.38, 3.37, 21.63], [-2.38, 1.68, 24.02], [-2.38, 5.05, 24.02], [0.0, 6.74, 24.02], [-4.75, 4.93, 26.3], [-0.07, 8.38, 26.44], [-2.39, 3.26, 26.38], [-2.4, 1.53, 28.75], [-2.55, 4.83, 28.75], [-0.25, 6.7, 28.81], [-8.35, 11.84, 40.56], [-12.2, 7.99, 40.56], [3.8, 7.14, 40.58], [2.97, 4.25, 40.84], [2.13, 7.56, 38.26], [-11.79, 6.28, 38.27], [-10.11, 12.16, 38.28], [0.34, 1.6, 38.27], [-8.34, 11.8, 35.91], [-12.24, 7.97, 35.91], [3.84, 7.11, 35.91], [2.97, 4.22, 35.91], [2.11, 7.59, 33.53], [-11.92, 6.2, 33.59], [-10.18, 12.22, 33.49], [0.31, 1.62, 33.63], [-8.66, 11.68, 31.08], [-12.47, 7.72, 31.27], [-1.07, 0.55, 31.19], [-11.42, 10.58, 31.21], [-1.2, 8.47, 40.56], [-5.05, 4.63, 40.56], [-3.35, 10.51, 40.58], [-4.18, 7.62, 40.84], [-5.02, 10.93, 38.26], [-4.64, 2.91, 38.27], [-2.97, 8.79, 38.28], [-6.81, 4.97, 38.27], [-1.2, 8.43, 35.91], [-5.1, 4.6, 35.91], [-3.3, 10.48, 35.91], [-4.18, 7.59, 35.91], [-4.97, 10.76, 33.57], [-4.63, 3.05, 33.5], [-2.77, 8.87, 33.58], [-6.74, 5.02, 33.52], [-0.91, 8.51, 31.12], [-5.14, 4.67, 30.88], [-3.14, 10.45, 31.12], [-4.24, 7.82, 31.26], [-0.01, 3.42, 40.56], [0.9, 6.31, 40.56], [-2.16, 5.46, 40.58], [-2.99, 2.56, 40.84], [-3.83, 5.87, 38.26], [1.31, 4.6, 38.27], [-1.78, 3.73, 38.28], [-0.85, 6.65, 38.27], [-0.01, 3.38, 35.91], [0.86, 6.29, 35.91], [-2.11, 5.43, 35.91], [-2.99, 2.53, 35.91], [-3.83, 5.89, 33.46], [1.28, 4.6, 33.58], [-1.68, 3.88, 33.58], [-0.76, 6.77, 33.62], [0.0, 3.38, 31.23], [1.04, 6.16, 31.22], [-1.87, 5.68, 31.27], [-2.91, 2.91, 31.2], [-7.15, 6.79, 40.56], [-6.24, 9.68, 40.56], [-9.31, 8.82, 40.58], [-10.13, 5.93, 40.84], [-10.97, 9.24, 38.26], [-5.83, 7.97, 38.27], [-8.92, 7.1, 38.28], [-8.0, 10.02, 38.27], [-7.15, 6.75, 35.91], [-6.29, 9.66, 35.91], [-9.26, 8.8, 35.91], [-10.13, 5.9, 35.91], [-10.98, 9.04, 33.54], [-5.98, 8.0, 33.54], [-8.87, 7.11, 33.53], [-8.09, 10.05, 33.53], [-7.18, 6.73, 31.14], [-6.45, 9.72, 31.13], [-9.24, 8.72, 30.95], [-10.23, 5.69, 31.3]], "largest_force_eV_per_A": 0.031}, "notes_on_the_results": {"known_limit": "Against measurements of liquid metals on crystals with a gap, this method's works of separation did worse than predicting no change. They are those of ideal, clean faces, and can be many times the measured ones, above all on diamond, SiC and nitrides. Our DFT code often warns that a k-mesh, which is shifted off Γ, lacks the crystal's symmetry. For 107 bulk crystals with that warning, the HSE06 gaps were within 0.1 eV of VASP's. Its effect on the slabs is untested. ", "warnings": ["r²SCAN all but closes Mg₂Sn's gap, so its edges are less sure.", "The Fermi level has reached r²SCAN's own conduction band, whose carriers hold it back, so the barriers are less sure. The edges are read just behind the relaxed atoms.", "A negative barrier's size isn't reliable, since the edges were corrected after the charge had settled, and the k-mesh misses the band's extremum. It means that there is little or no barrier, and that the other is about the gap."]}, "run_times": ["structure search with the learned potential PET-MAD and D3 (200 atoms): 175 s on 16 vCPUs (AMD EPYC).", "r²SCAN+rVV10 potentials and edges of a bulk crystal in our DFT code (3 atoms): 4 s on 16 vCPUs (AMD EPYC).", "HSE06 band edges of a bulk crystal in our DFT code (3 atoms): 6 s on 16 vCPUs (AMD EPYC).", "r²SCAN+rVV10 relaxation of a slab in our DFT code, 3 runs (80 to 200 atoms): 119 to 505 s each on 16 vCPUs (AMD EPYC, Intel Xeon).", "r²SCAN+rVV10 single point of a slab in our DFT code, 3 runs (80 to 200 atoms): 161 to 443 s each on 16 vCPUs (AMD EPYC, Intel Xeon)."]}